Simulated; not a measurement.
{"property": "local vibrational modes of a defect", "host": "zinc-blende GaAs", "formula": "GaAs", "defect": "O on a site of As paired with an interstitial H", "symbol": "O_As–H_i", "charge": "0", "space_group_of_the_host": "F-43m", "series": ["Local modes of an interstitial H paired with another defect, in zinc-blende GaAs", "Local modes of O_As–H_i in zinc-blende GaAs, by charge", "Local modes of O_As–H_i(0) across hosts"], "method": "Every value is calculated by DFT, and not measured, in the plane-wave PAW program VASP 6.6.1, and is in the meta-GGA r²SCAN unless it's under another method's name. The cell has 64 sites, on the lattice of r²SCAN in our DFT code, with a shifted 2×2×2 k-mesh, a cutoff of 500 eV and the PAW files As_GW, Ga_d_GW, H_GW and O_GW_new. Each run began with a rough one in PBEsol. The form and spin that it starts from were the lowest at this charge in HSE06, in a search of many sites, shapes and spins in our DFT code, on an earlier build, in which this charge is stable for some Fermi levels. That leaves out states whose carrier spreads into the host's bands. Such a search misses a lower form in about 4% of cases. r²SCAN relaxed that start, and moved each light atom (H#2 and O#1) by ±0.02 Å along three axes. The other force constants began as the perfect supercell's in r²SCAN, with guessed springs for new bonds. Those that a local mode needs were then calculated, by further moves along it, until at least 95% of it lay along calculated moves. That analysis is by our own code. To compare methods, r²SCAN, the screened hybrid HSE06 and the GGAs PBEsol and RPBE were each set to relax the defect in a cell of 64 sites with one k-point, and to move it there along the highest of those modes, up to three (only the highest of a degenerate set), allowing for a small change in their shape. All keep that one lattice. Each method's own would change its values. A stretch's anharmonic levels solve Schrödinger's equation on r²SCAN's curve along that mode alone. That leaves out its coupling to bends, rotation and the neighbours' own motion, which matters most for H between two atoms or in a strong hydrogen bond. There is no dispersion term, spin–orbit coupling, temperature or zero-point expansion of the lattice.", "lab_check": "For modes of H, r²SCAN passed a check against 43 measured lines, mostly stretches, in Si, Ge, III–V and II–VI compounds and oxides. Taking the anharmonic fundamental where one is given, it was 3.3% off on average and 12% at worst, and its changes between defects in one host were 15% off, with the right sign in all 61 that were over 3%. Ten of those stretches have only a harmonic value, which was 5% too high on average. With the same anharmonic shifts, HSE06 was about 4% off (mostly too high), PBEsol 6% (mostly too low) and RPBE 3%. For modes of heavier atoms, r²SCAN passed a check against 45 measured lines in semiconductors, with none in an oxide. It found no mode for one. Its harmonic values of the rest were 2.0% off on average and 9% at worst, and its changes between defects in one host were 8% off, with the right sign in 269 of the 270 that were over 3%. HSE06 was about 2% off, and PBEsol and RPBE 3 to 4% too low. Over both H and heavier atoms, 45 isotope shifts were 4.6% off. Most of the measured lines were read in abstracts, reviews and tables, and no mode in a gap of the host's bands was among them.", "known_error": "No larger cell was tried in this host. In silicon, a cell of this size with this k-mesh mostly gave wavenumbers up to 3% lower than one of 216 sites, and another structure for H beside Pt or Ag. Harder PAW files at 950 eV changed 115 defects' modes by 0.5% on average and 7% at most. Moving every atom changed three defects' by at most 0.2%. A mode near a band's edge can count as local in one cell and not in another, and one can be missed if it's weakly localised, above all in a gap, or if it lies mostly on a displaced neighbour. Under 1,000 cm⁻¹ HSE06's values, which come from its forces, are now and then rough. ", "definitions": "A local mode here lies outside the perfect crystal's phonon bands (over 1% above their top, or in a gap and 2.5% clear of them), and has at least 30% of its kinetic energy on the light atoms and their neighbours. The defect's other atoms may have modes of their own, which are given apart, and only where they were calculated and lie over 2% above the bands. The point group is that of the atoms within about 3 Å of the defect, to 0.05 Å. Modes that it makes degenerate are given as one, at their mean, since the cell's shape and its k-points can split them, and can lower the point group too. Wavenumbers are harmonic unless they're called anharmonic, and are for each element's commonest isotope. Whether a mode shows in infrared absorption or Raman scattering isn't calculated. A light atom's force constants and own wavenumbers are with every other atom held, along its three principal axes, and aren't lines of a spectrum. Its quartiles are those of the wavenumbers among which its kinetic energy along that axis is shared once all atoms move. Inside the host's bands these are rough, since they rest mostly on the perfect crystal's force constants, and are no sharp lines. A small v is a vacancy.", "notes": ["A light atom's bond is 0.3% off that of the search, whose cell had 216 sites, so this cell may be too small for it."], "structure_in_r²SCAN": {"shape": "One O lies 0.93 Å from a 4-fold site of As, with 3 Ga at 2.00 Å and 1 H at 2.04 Å. One H lies between the sites, with 1 Ga at 1.54 Å. Those two atoms are 2.04 Å apart.", "point_group": "C3v", "atoms_Å": {"O#1": "0.000 0.000 0.000", "H#2": "-1.176 -1.181 -1.176", "Ga#3": "-2.064 -2.065 -2.064", "Ga#4": "-1.622 0.822 0.822", "Ga#5": "0.822 -1.623 0.822", "Ga#6": "0.823 0.822 -1.622"}, "largest_force_left_eV/Å": 0.007}, "electrons_in_r²SCAN": {"net_spin_μB": 0, "least_gap_within_one_spin_at_the_k_point_eV": 1.28, "energies_of_other_net_spins_above_it_unrelaxed_with_64_sites_and_one_k_point_eV": {"2 μB": 1.59}}, "top_of_the_host's_phonon_bands_in_r²SCAN": "285 cm⁻¹, from the force constants of a perfect cell of 216 sites. Those lack the long-range field of the longest longitudinal optical waves, which may lie higher, or in a gap. Without that field a gap among the optical bands can also close, and a mode in it then isn't listed.", "local_modes": [{"r²SCAN_wavenumber_cm⁻¹": 2090, "degeneracy": 1, "lies": "633% above the host's phonon bands", "motion": "It mainly stretches Ga#3–H#2.", "shares_of_its_kinetic_energy": {"H#2": 0.99}, "moves_for_a_longest_of_1": {"H#2": "0.58 0.58 0.58"}, "changes_of_bonds_with_those_moves": {"H#2–Ga#3": 1.01, "O#1–H#2": -1.01}, "direction_of_H#2's_move": "0° from a ⟨111⟩ direction", "isotopes_in_r²SCAN": [{"change": "D in place of H at H#2", "wavenumber_cm⁻¹": 1487, "shift_cm⁻¹": -603.1, "ratio_of_H's_to_D's": 1.406}], "anharmonic_in_r²SCAN": {"fundamental_cm⁻¹": 2026, "change_from_the_harmonic_%": -3.0, "first_overtone_cm⁻¹": 3985, "fundamental_with_D_cm⁻¹": 1455, "ratio_of_H's_to_D's": 1.393, "change_in_Ga#3–H#2_in_Å_and_energy_in_eV": ["-0.324 1.368", "-0.162 0.266", "0.000 0.000", "0.162 0.168", "0.324 0.543", "0.486 0.978"]}, "by_method_with_64_sites_and_one_k_point_cm⁻¹": {"r²SCAN": 2067, "HSE06": 2073, "PBEsol": 1939, "RPBE": 1992}, "methods'_range_as_%_of_their_mean": 6.7}, {"r²SCAN_wavenumber_cm⁻¹": 467, "degeneracy": 2, "split_in_this_cell_into_cm⁻¹": [468, 467], "lies": "64% above the host's phonon bands", "motion": "It's shared by O#1 and H#2.", "shares_of_its_kinetic_energy": {"H#2": 0.73, "O#1": 0.21}, "isotopes_in_r²SCAN": [{"change": "D in place of H at H#2", "no_value": "It then mixes with other modes, or no longer counts as local."}, {"change": "¹⁸O in place of ¹⁶O at O#1", "wavenumber_cm⁻¹": 463, "shift_cm⁻¹": -4.3}], "by_method_with_64_sites_and_one_k_point_cm⁻¹": {"r²SCAN": 472, "HSE06": 457, "PBEsol": 445, "RPBE": 428}, "methods'_range_as_%_of_their_mean": 9.7}, {"r²SCAN_wavenumber_cm⁻¹": 405, "degeneracy": 2, "split_in_this_cell_into_cm⁻¹": [406, 405], "lies": "42% above the host's phonon bands", "motion": "It's shared by O#1 and H#2.", "shares_of_its_kinetic_energy": {"O#1": 0.7, "H#2": 0.2, "Ga#4": 0.02, "Ga#5": 0.02, "Ga#6": 0.02}, "isotopes_in_r²SCAN": [{"change": "D in place of H at H#2", "no_value": "It then mixes with other modes, or no longer counts as local."}, {"change": "¹⁸O in place of ¹⁶O at O#1", "wavenumber_cm⁻¹": 388, "shift_cm⁻¹": -17.5}], "by_method_with_64_sites_and_one_k_point_cm⁻¹": {"r²SCAN": 404, "HSE06": 405, "PBEsol": 394, "RPBE": 393}, "methods'_range_as_%_of_their_mean": 3.0}, {"r²SCAN_wavenumber_cm⁻¹": 293, "degeneracy": 1, "lies": "3% above the host's phonon bands, but so near them that the longest longitudinal optical waves, which the cell lacks, may reach it", "shares_of_its_kinetic_energy": {"O#1": 0.6, "Ga#4": 0.02, "Ga#5": 0.02}, "moves_for_a_longest_of_1": {"O#1": "0.58 0.58 0.58", "Ga#3": "-0.04 -0.04 -0.04", "Ga#4": "-0.06 -0.04 -0.04", "Ga#5": "-0.04 -0.06 -0.04", "Ga#6": "-0.04 -0.04 -0.06"}, "changes_of_bonds_with_those_moves": {"H#2–Ga#3": 0.11, "O#1–H#2": 0.96}, "direction_of_O#1's_move": "0° from a ⟨111⟩ direction", "isotopes_in_r²SCAN": [{"change": "¹⁸O in place of ¹⁶O at O#1", "no_value": "It then mixes with other modes, or no longer counts as local."}]}], "light_atoms_in_r²SCAN": [{"atom": "H#2", "neighbours_Å": {"Ga#3": 1.536}, "principal_axes": [{"axis": "-0.58 -0.58 -0.58", "force_constant_eV/Å²": 16.0, "own_wavenumber_cm⁻¹": 2078, "quartiles_cm⁻¹": [2090, 2090, 2090]}, {"axis": "-0.65 0.75 -0.09", "force_constant_eV/Å²": 0.73, "own_wavenumber_cm⁻¹": 443, "quartiles_cm⁻¹": [410, 470, 470]}, {"axis": "-0.49 -0.33 0.81", "force_constant_eV/Å²": 0.72, "own_wavenumber_cm⁻¹": 441, "quartiles_cm⁻¹": [410, 470, 470]}], "harmonic_zero_point_energy_saved_by_D_meV": 53}, {"atom": "O#1", "neighbours_Å": {"Ga#4": 1.996, "Ga#6": 1.996, "Ga#5": 1.996, "H#2": 2.04}, "principal_axes": [{"axis": "0.78 -0.18 -0.60", "force_constant_eV/Å²": 9.57, "own_wavenumber_cm⁻¹": 403, "quartiles_cm⁻¹": [410, 410, 410]}, {"axis": "0.24 -0.80 0.56", "force_constant_eV/Å²": 9.55, "own_wavenumber_cm⁻¹": 403, "quartiles_cm⁻¹": [400, 400, 410]}, {"axis": "0.58 0.58 0.58", "force_constant_eV/Å²": 4.6, "own_wavenumber_cm⁻¹": 280, "quartiles_cm⁻¹": [260, 290, 290]}]}], "bonds_by_method_with_64_sites_and_one_k_point_Å": {"H#2–Ga#3": {"r²SCAN": 1.538, "HSE06": 1.539, "PBEsol": 1.554, "RPBE": 1.547}, "mean from O#1 to Ga#4, Ga#6 and Ga#5": {"r²SCAN": 1.997, "HSE06": 1.992, "PBEsol": 1.997, "RPBE": 2.01}}, "host_crystal": {"primitive_cell_Å": ["2.8340 -2.8341 0.0000", "-2.8340 0.0000 -2.8340", "2.8340 2.8341 0.0000"], "supercell_matrices": {"64 sites": [[2, 4, 2], [2, 0, 2], [2, 0, -2]]}}, "run_times": ["r²SCAN relaxation, force constants and local modes, in VASP, in the small cell, on a 2×2×2 k-mesh (65 atoms): 6,113 s on 32 vCPUs (AMD EPYC).", "r²SCAN relaxation and displacements, in VASP, in the small cell (65 atoms): 1,441 s on 16 vCPUs (AMD EPYC).", "HSE06 relaxation and displacements, in VASP, in the small cell (65 atoms): 2,109 s on 32 vCPUs (AMD EPYC).", "PBEsol relaxation and displacements, in VASP, in the small cell (65 atoms): 487 s on 16 vCPUs (AMD EPYC).", "RPBE relaxation and displacements, in VASP, in the small cell (65 atoms): 901 s on 16 vCPUs (AMD EPYC).", "r²SCAN single point at another spin, in VASP, in the small cell (65 atoms): 137 s on 32 vCPUs (Intel Xeon)."]}